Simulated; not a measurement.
{"title": "Ordered monolayers of R–OH (R = butyl) on bare MgO(100)", "method": "Plane-wave PAW DFT in VASP 6.6.1, at 0 K with no vibrations. rev-vdW-DF2 relaxed the structures, and r²SCAN+rVV10, optB88-vdW and BEEF-vdW are single points on those. The three vdW-DFs use VASP's recommended PAW datasets at 500 eV, and r²SCAN+rVV10 harder ones at 600 eV. The single points have real-space projectors, a dipole correction and on a metal a finer mesh of k-points than the relaxations. Smearing is Gaussian, of 0.15 eV on a metal and otherwise 0.03, and energies are extrapolated to none. At each density, rigid molecules with extended chains were packed from random starts, the learned potential PET-MAD-S with D3 relaxed and varied the best of those, and DFT relaxed the lowest few. The free molecule is the lowest of up to four conformers, with its chain extended. A second search on the potential began from the lowest arrangements of the heads and their protons that it had found with ethyl tails.", "known_errors": "This kind of calculation missed our marks against measured monolayers, each of which was compared at its measured density, or else at the one with the lowest energy per molecule. For 33 layers the change of work function was off by 0.5 to 0.6 eV (69 to 87%, by the functional), mostly too negative, which is about as poor as guessing one value. Only 8 of those were measured from a clean face, and there rev-vdW-DF2 was off by 0.4 eV (56%). The tilts of 22 were off by 23° (109%), mostly too large. The thicknesses of 13 were off by 18%, and the densities of 18 by 19%, both mostly too small. The energies are unchecked. A second, harder search of 55 random layers found a packing over 0.1 eV lower for 3 of them, by up to 0.3 eV (16%). It moved their changes of work function, which depend strongly on the packing, by about 0.14 eV (12%) on average, and by up to 1.6 eV. Finer k-points moved 16 layers' energies by at most 0.02 eV (0.3% on average). The layer is a perfect crystal with at most three molecules in its cell, on a flat face. So small a cell can space the heads unevenly, which overstates a layer's crowding. A real layer has disordered chains, domains and pinholes, and may rebuild the face, as thiolates do on Cu, Ag and Au by binding adatoms. The search started from the stated form of the head, with acidic protons free to move, so another form may be lower. No barrier to forming the layer, or to its falling apart, was calculated. The energies leave out the entropy that a gas loses on binding, and any solvent, so they don't by themselves say which density forms. ", "face": {"name": "bare MgO(100)", "made": "The slab was cut from the bulk crystal, with 3 planes, of which the lowest is held. Its back is bare and relaxed. It keeps the lattice constants of r²SCAN+rVV10, and was relaxed again in each layer's own cell."}, "molecule": {"formula": "C₄H₁₀O", "smiles": "OCCCC", "R": "butyl"}, "equation": "R–OH → RO* + H*", "notation": "* marks what is on the face, and a negative energy is downhill from the clean face and the gas. The H* is on one of the face's anions. A tilt is from the face's normal, and the thickness runs from the clean face's highest atom to each molecule's highest, both other than H, and is averaged over the cell's molecules. The change of work function is that of the vacuum level over the face, against that under the slab. It leaves out band bending.", "layers": [{"molecules_per_nm²": 4.55, "area_per_molecule_Å²": 22.0, "molecules_in_the_cell": 2, "k_points": "3×3", "energy_of_the_equation_per_molecule_eV": {"rev-vdW-DF2": -1.03, "r²SCAN+rVV10": -1.13, "optB88-vdW": -1.22, "BEEF-vdW": -0.79}, "energy_per_area_in_rev-vdW-DF2_eV_per_nm²": -4.7, "change_of_work_function_eV": {"rev-vdW-DF2": 0.04, "r²SCAN+rVV10": 0.1, "optB88-vdW": 0.04, "BEEF-vdW": 0.11}, "tilt_of_each_tail_degrees": [35, 46], "thickness_Å": 6.1, "gauche_bonds_within_the_cell's_tails": 0, "each_molecule's_bonds_to_the_face_Å": ["O–Mg 2.07", "O–Mg 2.08"], "packings_relaxed_with_the_potential": 386, "DFT's_other_packings_above_it_eV_per_molecule": [0.02, 0.08], "notes_on_the_results": {"doubts": ["Protons moved as it relaxed. In each cell the molecules have given 1 to the face, where by the equation they give 2. The values are of the relaxed structure."]}}, {"molecules_per_nm²": 3.79, "area_per_molecule_Å²": 26.4, "molecules_in_the_cell": 1, "k_points": "3×4", "energy_of_the_equation_per_molecule_eV": {"rev-vdW-DF2": -0.98, "r²SCAN+rVV10": -1.06, "optB88-vdW": -1.17, "BEEF-vdW": -0.73}, "energy_per_area_in_rev-vdW-DF2_eV_per_nm²": -3.7, "change_of_work_function_eV": {"rev-vdW-DF2": -0.37, "r²SCAN+rVV10": -0.35, "optB88-vdW": -0.38, "BEEF-vdW": -0.36}, "tilt_of_each_tail_degrees": [68], "thickness_Å": 4.9, "gauche_bonds_within_the_cell's_tails": 0, "each_molecule's_bonds_to_the_face_Å": ["O–Mg 2.20"], "packings_relaxed_with_the_potential": 174, "DFT's_other_packings_above_it_eV_per_molecule": [0.0, 0.05], "doubts": ["Some of these results are doubtful; see the notes after them."], "notes_on_the_results": {"doubts": ["Protons moved as it relaxed. In each cell the molecules have given none to the face, where by the equation they give 1. The values are of the relaxed structure."]}}, {"molecules_per_nm²": 3.25, "area_per_molecule_Å²": 30.8, "molecules_in_the_cell": 2, "k_points": "2×3", "energy_of_the_equation_per_molecule_eV": {"rev-vdW-DF2": -1.04, "r²SCAN+rVV10": -1.15, "optB88-vdW": -1.23, "BEEF-vdW": -0.75}, "energy_per_area_in_rev-vdW-DF2_eV_per_nm²": -3.4, "change_of_work_function_eV": {"rev-vdW-DF2": -0.05, "r²SCAN+rVV10": 0.0, "optB88-vdW": -0.05, "BEEF-vdW": 0.01}, "tilt_of_each_tail_degrees": [86, 64], "thickness_Å": 4.3, "gauche_bonds_within_the_cell's_tails": 0, "each_molecule's_bonds_to_the_face_Å": ["O–Mg 2.10", "O–Mg 2.07"], "packings_relaxed_with_the_potential": 364, "DFT's_other_packings_above_it_eV_per_molecule": [0.01, 0.06], "notes_on_the_results": {"doubts": ["Protons moved as it relaxed. In each cell the molecules have given 1 to the face, where by the equation they give 2. The values are of the relaxed structure."]}}], "between_the_densities": {"molecules_per_nm²_with_the_lowest_energy_per_molecule": {"rev-vdW-DF2": 3.25, "r²SCAN+rVV10": 3.25, "optB88-vdW": 3.25, "BEEF-vdW": 4.55}, "one_density_is_within_0.05_eV_of_the_lowest_in_every_method": true, "energy_of_each_added_molecule_eV": {"from 3.25 to 3.79 per nm²": {"rev-vdW-DF2": -0.7, "r²SCAN+rVV10": -0.5, "optB88-vdW": -0.9, "BEEF-vdW": -0.6}, "from 3.79 to 4.55 per nm²": {"rev-vdW-DF2": -1.3, "r²SCAN+rVV10": -1.5, "optB88-vdW": -1.4, "BEEF-vdW": -1.1}}, "note": "An added molecule's energy is a small difference between two layers, which magnifies their errors several times."}, "structure_of_one_layer": {"molecules_per_nm²": 4.55, "cell_Å": [[-5.933, 2.966, 0.0], [-2.966, -5.933, 0.0], [0.0, 0.0, 30.0]], "atoms_Å": ["Mg -5.95 -0.01 1.04 held", "O -4.47 -1.49 1.00 held", "Mg -4.47 -1.48 3.14", "O -5.94 -0.01 3.16", "Mg -6.04 -0.08 5.42", "O -4.44 -1.48 5.25", "Mg -0.02 -0.01 1.04 held", "O -4.47 1.48 1.00 held", "Mg -4.49 1.47 3.12", "O -0.01 -0.02 3.17", "Mg -0.08 0.07 5.40", "O -4.37 1.51 5.40", "Mg -2.98 -0.01 1.04 held", "O -1.50 -1.49 1.00 held", "Mg -1.48 -1.50 3.15", "O -2.99 0.01 3.14", "Mg -2.92 -0.06 5.21", "O -1.50 -1.51 5.23", "Mg -5.95 -2.97 1.04 held", "O -4.47 -4.46 1.00 held", "Mg -4.46 -4.46 3.14", "O -5.97 -2.98 3.15", "Mg -5.90 -2.92 5.23", "O -4.49 -4.42 5.25", "Mg -2.98 -2.97 1.04 held", "O -7.43 -1.49 1.00 held", "Mg -7.44 -1.49 3.16", "O -2.99 -2.97 3.13", "Mg -2.99 -2.96 5.22", "O -7.45 -1.51 5.27", "O -5.53 0.41 7.37", "C -4.90 -0.43 8.32", "C -4.86 0.22 9.70", "C -6.25 0.43 10.30", "C -6.23 1.19 11.63", "H -3.86 -0.67 8.00", "H -5.44 -1.40 8.38", "H -4.26 -0.41 10.38", "H -4.33 1.18 9.62", "H -6.88 0.98 9.57", "H -6.74 -0.55 10.44", "H -5.63 0.65 12.38", "H -7.25 1.32 12.04", "H -5.78 2.19 11.51", "O -0.26 -0.12 7.46", "C 0.07 0.80 8.51", "C -1.18 1.25 9.25", "C -0.89 2.27 10.35", "C -2.13 2.67 11.14", "H 0.58 1.67 8.05", "H 0.79 0.34 9.21", "H -1.89 1.68 8.52", "H -1.68 0.36 9.69", "H -0.13 1.85 11.05", "H -0.42 3.17 9.90", "H -2.89 3.11 10.48", "H -1.90 3.42 11.92", "H -2.59 1.80 11.64", "H -0.05 -1.11 7.68", "H -4.64 1.20 6.36"]}, "run_times": ["rev-vdW-DF2 relaxation of a molecule in VASP, with the learned potential PET-MAD-S choosing the steps, 2 runs (15 atoms): 256 to 331 s each on 32 vCPUs (AMD EPYC).", "single points of a molecule in VASP, in rev-vdW-DF2, optB88-vdW, BEEF-vdW (15 atoms): 272 s on 32 vCPUs (AMD EPYC).", "single points of a molecule in VASP, in r²SCAN+rVV10 (15 atoms): 201 s on 32 vCPUs (AMD EPYC).", "search over packings with the learned potential PET-MAD-S and D3, 12 runs (48 to 72 atoms): 359 to 748 s each on 32 vCPUs (AMD EPYC, Intel Xeon).", "rev-vdW-DF2 relaxation in VASP, with the learned potential PET-MAD-S choosing the steps, 6 runs (60 to 72 atoms): 126 to 1,045 s each on 32 vCPUs (AMD EPYC, Intel Xeon).", "rev-vdW-DF2 relaxation in VASP, with the learned potential PET-MAD-S choosing the steps, 10 runs (18 to 42 atoms): 142 to 370 s each on 16 vCPUs (AMD EPYC, Intel Xeon).", "single points in VASP, in rev-vdW-DF2, optB88-vdW, BEEF-vdW, 2 runs (60 to 72 atoms): 130 to 229 s each on 32 vCPUs (Intel Xeon).", "single points in VASP, in r²SCAN+rVV10, 6 runs (18 to 72 atoms): 148 to 321 s each on 32 vCPUs (AMD EPYC, Intel Xeon).", "single points in VASP, in rev-vdW-DF2, with spin, 2 runs (60 to 72 atoms): 148 to 185 s each on 32 vCPUs (AMD EPYC, Intel Xeon).", "single points in VASP, in rev-vdW-DF2, optB88-vdW, BEEF-vdW, 4 runs (18 to 42 atoms): 349 to 616 s each on 16 vCPUs (AMD EPYC, Intel Xeon).", "search over packings with the learned potential PET-MAD-S and D3, 6 runs (27 to 33 atoms): 136 to 182 s each on 16 vCPUs (AMD EPYC, Intel Xeon).", "single points in VASP, in rev-vdW-DF2, with spin (33 atoms): 242 s on 16 vCPUs (Intel Xeon)."]}